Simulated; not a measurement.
{"material": "I4/mmm Dy₂O₂Te(103) on P4mm BaTiO₃(110)", "family": "junctions of semiconductors and insulators", "design": {"substrate": "BaTiO3", "film": "Dy2O2Te", "fit": 1}, "method": "One abrupt interface between two stoichiometric slabs in vacuum, at 0 K, with the film strained to the substrate. Indices are on the axes of each space group's standard setting. Each crystal was relaxed beforehand in r²SCAN+rVV10 in VASP. The learned potential PET-MAD ranked its faces and endings, and with D3 chose the arrangement, and but for magnetic metals and some other magnets set the film's thinning and inner displacements and each slab's far face, which DFT holds as they are. r²SCAN+rVV10 in our DFT code (PAW, 480 eV, dipole correction) relaxed up to 6 Å on each side of the interface, and the same atoms of each slab alone, for up to three pairs of endings. The values are those of the pair with the highest work of separation less the cost of its two cuts, which is the potential's less what the bare slabs gain in DFT. Band edges are those of the unstrained bulk crystals in HSE06, plus any spin–orbit shift from r²SCAN in VASP, lined up by the atoms' potentials in each slab's middle, and followed to the interface along any field there.", "check_against_measurements": {"summary": "The valence offsets were compared with published measurements on 103 pairs, whatever face was measured, and the conduction offsets on 40, many of them derived from measured gaps. They were 0.91 and 0.93 eV off (root mean square). Half of the valence offsets were within 0.38 eV, but 19 missed by over 1 eV, and the worst by 3.9 eV. Sorted afterwards, those with a face that is said to be made neutral by a partly filled plane, or with a warning of a field, did no better than predicting no change, and those with a gap of over 6 eV were about 1.2 eV off. The work and the dipole are unchecked. About a fifth of the library was added after this comparison: most of its magnets, ordered alloys and semimetals, every crystal of over 24 atoms, and those with Pr, Nd or a noble gas.", "properties": {"valence offset": {"bar": "missed, with a mean error in a change of 0.92 eV, against a bar of 0.35 and 1.76 for predicting no change", "least_change_taken_as_resolved": "0.95 eV"}, "conduction offset": {"bar": "missed, with a mean error in a change of 0.70 eV, against a bar of 0.35 and 1.42 for predicting no change", "least_change_taken_as_resolved": "0.95 eV"}}}, "known_limit": "Where our DFT code holds a lanthanide's 4f shell in the core, it uses pslibrary's PAW files with an added f projector. That projector was set by agreement with VASP, so a repeat in VASP isn't wholly independent.", "warnings": ["The 4f electrons of Dy are held in the core, as for a trivalent atom, by pslibrary's PAW files with an added f projector that was set by agreement with VASP.", "Nothing tests how far the two crystals would react in time, or whether this interface could be grown. Other faces, endings or oxygen contents can give very different values."], "caution": "Some of these results are doubtful; see the notes after them.", "substrate": {"formula": "BaTiO3", "space_group": "P4mm", "lattice_lengths_A": [3.976, 3.976, 4.038], "face": "(110)", "cells_in_the_ending": 1, "outer_planes_before_relaxing": "O, BaTiO at 1.4 Å, O₂ at 2.8 Å (the cut goes through a plane of O₂, and leaves it partly filled, with O)", "on_the_relaxed_bare_face": "each element's outermost atom lies at a depth of 0.0 Å for O, 1.0 Å for Ba and 1.2 Å for Ti", "hse06_gap_eV": 3.28, "r2scan_rvv10_gap_without_spin_orbit_coupling_eV": 2.21, "spin_orbit_coupling_included": true, "bare_ionisation_energy_eV": 6.91, "bare_electron_affinity_eV": 3.62}, "film": {"formula": "Dy2O2Te", "space_group": "I4/mmm", "lattice_lengths_A": [3.899, 3.899, 12.369], "face": "(103)", "cells_in_the_ending": 1, "outer_planes_before_relaxing": "O, Dy₂Te at 0.7 Å, O at 1.4 Å, O at 2.8 Å", "on_the_relaxed_bare_face": "each element's outermost atom lies at a depth of 0.0 Å for O, 0.6 Å for Te and 0.7 Å for Dy", "note": "The lattice lengths are the unstrained crystal's, and the bare levels the strained film's.", "hse06_gap_eV": 1.67, "r2scan_rvv10_gap_without_spin_orbit_coupling_eV": 1.45, "spin_orbit_coupling_included": true, "bare_ionisation_energy_eV": 4.64, "bare_electron_affinity_eV": 2.98}, "fit": "2 cells of Dy₂O₂Te(103) on 3 of BaTiO₃(110), with [010] along [001], in 68.1 Å² and 185 atoms; the film is strained by +3.6% and −0.9% in the plane and −0.2% along its normal", "values": {"valence_offset_eV": 2.58, "conduction_offset_eV": 0.96, "work_of_separation_J_per_m2": 1.48, "shortest_distance_across_A": 2.01, "interface_dipole_eV": 0.32, "alignment": "staggered (type II), with the lower conduction edge in BaTiO₃ and the higher valence edge in Dy₂O₂Te"}, "standard_errors": {}, "definitions": {"valence_offset_eV": "The film's valence edge less the substrate's.", "conduction_offset_eV": "The film's conduction edge less the substrate's.", "work_of_separation_J_per_m2": "The energy to part the interface into two relaxed slabs, with the film still strained.", "shortest_distance_across_A": "The shortest distance between an atom of the substrate and one of the film.", "interface_dipole_eV": "How far joining raises the film's levels against the substrate's, from where a common vacuum level puts them."}, "search": ["the learned potential PET-MAD, with D3's dispersion, relaxed 32 placings, and has a work of separation of 1.51 J/m² for this one", "BaTiO₃ ends, before relaxing and in one cell of its face, in O, BaTiO at 1.4 Å, O₂ at 2.8 Å (the cut goes through a plane of O₂, and leaves it partly filled, with O)", "Dy₂O₂Te ends, before relaxing and in one cell of its face, in O, Dy₂Te at 0.7 Å, O at 1.4 Å, O at 2.8 Å", "the potential has no spin, and was given Y in place of Dy"], "other_endings": [], "bonding": "shortest distance across 2.01 Å (O–Ti, the film's atom first); contacts within 1.17 times their covalent radii and 0.7 Å of both atoms' shortest: O–Ti 1.5 per nm² at 2.01 Å, Dy–O 7.3 per nm² at 2.18–2.85 Å, O–Ba 1.5 per nm² at 2.59 Å, Te–Ba 4.4 per nm² at 3.59–3.66 Å", "structure": {"cell_A": [[4.038, 0.0, 0.0], [0.0, 16.869, 0.0], [0.0, 0.0, 56.0]], "symbols": "O Ba Ti O O O Ba Ti O O O Ba Ti O O O Ba Ti O O O Ba Ti O O O Ba Ti O O O Ba Ti O O O Ba Ti O O O Ba Ti O O O Ba Ti O O O Ba Ti O O O Ba Ti O O O Ba Ti O O O Ba Ti O O O Ba Ti O O O Ba Ti O O O Ba Ti O O O Ba Ti O O O Ba Ti O O O Ba Ti O O O Ba Ti O O O Dy Te Dy O O Dy Te Dy O O Dy Te Dy O O Dy Te Dy O O Dy Te Dy O O Dy Te Dy O O Dy Te Dy O O Dy Te Dy O O Dy Te Dy O O Dy Te Dy O O Dy Te Dy O O Dy Te Dy O O Dy Te Dy O O Dy Te Dy O O Dy Te Dy O O Dy Te Dy O", "substrate_atoms": 105, "positions_from_the_learned_potential_A": [[1.97, 1.4, 7.17], [4.04, 16.86, 8.19], [2.06, 2.59, 8.43], [3.96, 2.93, 8.35], [1.96, 4.35, 9.68], [1.98, 1.46, 9.84], [0.02, 2.79, 11.19], [2.1, 16.79, 11.15], [3.95, 16.86, 11.14], [1.97, 1.41, 12.57], [1.97, 4.22, 12.57], [0.01, 0.0, 13.98], [2.09, 2.81, 13.98], [3.95, 2.81, 13.98], [1.97, 4.22, 15.38], [1.97, 1.41, 15.38], [0.01, 2.81, 16.79], [2.09, 0.0, 16.79], [3.95, 0.0, 16.79], [1.97, 1.41, 18.2], [1.97, 4.22, 18.2], [0.01, 0.0, 19.6], [2.09, 2.81, 19.6], [3.95, 2.81, 19.6], [1.97, 4.22, 21.01], [1.98, 1.42, 21.05], [0.02, 2.78, 22.43], [2.07, 16.84, 22.49], [3.94, 16.86, 22.48], [1.95, 1.36, 23.92], [1.98, 4.24, 23.82], [4.02, 0.08, 25.19], [2.08, 3.01, 25.21], [3.94, 2.78, 25.28], [1.92, 4.1, 26.6], [1.97, 7.02, 7.17], [4.04, 5.62, 8.19], [2.06, 8.22, 8.43], [3.96, 8.55, 8.35], [1.96, 9.98, 9.68], [1.98, 7.08, 9.84], [0.02, 8.41, 11.19], [2.1, 5.54, 11.15], [3.95, 5.61, 11.14], [1.97, 7.03, 12.57], [1.97, 9.84, 12.57], [0.01, 5.62, 13.98], [2.09, 8.43, 13.98], [3.95, 8.43, 13.98], [1.97, 9.84, 15.38], [1.97, 7.03, 15.38], [0.01, 8.43, 16.79], [2.09, 5.62, 16.79], [3.95, 5.62, 16.79], [1.97, 7.03, 18.2], [1.97, 9.84, 18.2], [0.01, 5.62, 19.6], [2.09, 8.43, 19.6], [3.95, 8.43, 19.6], [1.98, 9.84, 21.01], [1.98, 7.01, 20.99], [0.02, 8.47, 22.32], [2.12, 5.6, 22.33], [3.94, 5.61, 22.39], [1.96, 7.02, 23.71], [1.95, 9.94, 23.82], [0.01, 5.74, 25.37], [2.09, 8.31, 24.98], [3.95, 8.5, 24.99], [1.95, 7.31, 26.43], [1.97, 12.64, 7.17], [4.04, 11.24, 8.19], [2.06, 13.84, 8.43], [3.96, 14.17, 8.35], [1.96, 15.6, 9.68], [1.98, 12.7, 9.84], [0.02, 14.04, 11.19], [2.1, 11.16, 11.15], [3.95, 11.24, 11.14], [1.97, 12.65, 12.57], [1.97, 15.46, 12.57], [0.01, 11.25, 13.98], [2.09, 14.06, 13.98], [3.95, 14.06, 13.98], [1.97, 15.46, 15.38], [1.97, 12.65, 15.38], [0.01, 14.06, 16.79], [2.09, 11.25, 16.79], [3.95, 11.25, 16.79], [1.97, 12.65, 18.2], [1.97, 15.46, 18.2], [0.01, 11.25, 19.6], [2.09, 14.06, 19.6], [3.95, 14.06, 19.6], [1.97, 15.47, 21.08], [1.96, 12.67, 21.0], [0.01, 14.09, 22.49], [2.09, 11.31, 22.42], [3.94, 11.29, 22.41], [1.99, 12.74, 23.81], [1.97, 15.51, 24.01], [4.03, 11.14, 25.19], [2.09, 13.87, 25.46], [3.93, 14.15, 25.55], [2.0, 12.23, 26.32], [1.95, 3.01, 48.83], [1.95, 5.09, 48.07], [3.97, 7.76, 48.23], [3.97, 2.25, 48.16], [3.97, 4.3, 47.44], [1.95, 5.54, 45.95], [1.95, 7.7, 45.4], [1.96, 2.0, 45.39], [3.97, 4.82, 45.25], [3.97, 6.93, 44.64], [1.95, 8.24, 43.22], [3.97, 1.92, 42.55], [1.95, 4.69, 42.53], [3.97, 7.48, 42.51], [1.95, 1.16, 41.84], [3.97, 2.46, 40.4], [3.97, 4.57, 39.73], [1.95, 7.35, 39.71], [1.95, 1.7, 39.68], [1.95, 3.81, 39.01], [3.97, 5.11, 37.57], [3.97, 7.23, 36.9], [3.97, 1.57, 36.88], [1.95, 4.35, 36.85], [1.95, 6.47, 36.18], [3.97, 7.77, 34.74], [1.95, 1.45, 34.07], [3.97, 4.22, 34.05], [1.95, 7.01, 34.03], [1.95, 9.12, 33.36], [1.96, 1.91, 31.91], [1.96, 4.05, 31.27], [3.96, 6.91, 31.28], [3.97, 1.17, 31.18], [3.98, 3.25, 30.55], [1.96, 4.55, 29.22], [1.96, 6.66, 28.52], [3.97, 9.69, 28.49], [3.99, 3.83, 28.36], [3.98, 5.93, 27.95], [3.97, 11.44, 48.83], [3.97, 13.52, 48.07], [1.95, 16.19, 48.23], [1.95, 10.68, 48.16], [1.95, 12.73, 47.44], [3.97, 13.98, 45.95], [3.97, 16.14, 45.4], [3.98, 10.44, 45.39], [1.95, 13.25, 45.25], [1.95, 15.37, 44.64], [3.97, 16.67, 43.22], [1.95, 10.35, 42.55], [3.97, 13.13, 42.53], [1.95, 15.91, 42.51], [3.97, 9.59, 41.84], [1.95, 10.89, 40.4], [1.95, 13.01, 39.73], [3.97, 15.78, 39.71], [3.97, 10.13, 39.68], [3.97, 12.25, 39.01], [1.95, 13.55, 37.57], [1.95, 15.66, 36.9], [1.95, 10.0, 36.88], [3.97, 12.79, 36.85], [3.97, 14.9, 36.18], [1.95, 16.2, 34.74], [3.97, 9.88, 34.07], [1.95, 12.65, 34.05], [3.97, 15.44, 34.03], [3.97, 0.69, 33.36], [3.97, 10.46, 31.96], [3.97, 12.56, 31.3], [1.93, 15.33, 31.11], [1.95, 9.69, 31.2], [1.95, 11.85, 30.66], [3.96, 13.16, 29.04], [3.96, 15.14, 28.24], [1.99, 1.01, 28.09], [1.94, 12.28, 28.48], [1.94, 14.59, 27.38]], "relaxed_positions_A": [[1.97, 1.4, 7.17], [4.04, 16.86, 8.19], [2.06, 2.59, 8.43], [3.96, 2.93, 8.35], [1.96, 4.35, 9.68], [1.98, 1.46, 9.84], [0.02, 2.79, 11.19], [2.1, 16.79, 11.15], [3.95, 16.86, 11.14], [1.97, 1.41, 12.57], [1.97, 4.22, 12.57], [0.01, 0.0, 13.98], [2.09, 2.81, 13.98], [3.95, 2.81, 13.98], [1.97, 4.22, 15.38], [1.97, 1.41, 15.38], [0.01, 2.81, 16.79], [2.09, 0.0, 16.79], [3.95, 0.0, 16.79], [1.97, 1.41, 18.2], [1.97, 4.22, 18.2], [0.01, 0.0, 19.6], [2.09, 2.81, 19.6], [3.95, 2.81, 19.6], [1.97, 4.21, 21.0], [1.97, 1.42, 21.04], [0.01, 2.79, 22.43], [2.07, 16.84, 22.49], [3.94, 16.86, 22.47], [1.96, 1.36, 23.89], [1.97, 4.24, 23.81], [4.03, 0.1, 25.18], [2.07, 3.02, 25.21], [3.95, 2.79, 25.26], [1.93, 4.12, 26.59], [1.97, 7.02, 7.17], [4.04, 5.62, 8.19], [2.06, 8.22, 8.43], [3.96, 8.55, 8.35], [1.96, 9.98, 9.68], [1.98, 7.08, 9.84], [0.02, 8.41, 11.19], [2.1, 5.54, 11.15], [3.95, 5.61, 11.14], [1.97, 7.03, 12.57], [1.97, 9.84, 12.57], [0.01, 5.62, 13.98], [2.09, 8.43, 13.98], [3.95, 8.43, 13.98], [1.97, 9.84, 15.38], [1.97, 7.03, 15.38], [0.01, 8.43, 16.79], [2.09, 5.62, 16.79], [3.95, 5.62, 16.79], [1.97, 7.03, 18.2], [1.97, 9.84, 18.2], [0.01, 5.62, 19.6], [2.09, 8.43, 19.6], [3.95, 8.43, 19.6], [1.98, 9.83, 20.99], [1.98, 7.0, 20.98], [0.01, 8.48, 22.32], [2.12, 5.6, 22.33], [3.94, 5.61, 22.38], [1.97, 7.03, 23.7], [1.96, 9.94, 23.8], [0.01, 5.74, 25.36], [2.08, 8.31, 24.98], [3.95, 8.51, 24.99], [1.96, 7.27, 26.41], [1.97, 12.64, 7.17], [4.04, 11.24, 8.19], [2.06, 13.84, 8.43], [3.96, 14.17, 8.35], [1.96, 15.6, 9.68], [1.98, 12.7, 9.84], [0.02, 14.04, 11.19], [2.1, 11.16, 11.15], [3.95, 11.24, 11.14], [1.97, 12.65, 12.57], [1.97, 15.46, 12.57], [0.01, 11.25, 13.98], [2.09, 14.06, 13.98], [3.95, 14.06, 13.98], [1.97, 15.46, 15.38], [1.97, 12.65, 15.38], [0.01, 14.06, 16.79], [2.09, 11.25, 16.79], [3.95, 11.25, 16.79], [1.97, 12.65, 18.2], [1.97, 15.46, 18.2], [0.01, 11.25, 19.6], [2.09, 14.06, 19.6], [3.95, 14.06, 19.6], [1.97, 15.46, 21.07], [1.96, 12.67, 20.98], [0.01, 14.09, 22.49], [2.09, 11.32, 22.43], [3.95, 11.3, 22.39], [1.99, 12.72, 23.78], [1.97, 15.51, 24.0], [4.04, 11.15, 25.18], [2.09, 13.9, 25.5], [3.93, 14.17, 25.57], [2.01, 12.25, 26.29], [1.96, 2.99, 48.81], [1.96, 5.08, 48.06], [3.97, 7.74, 48.21], [3.97, 2.23, 48.14], [3.97, 4.29, 47.42], [1.95, 5.53, 45.94], [1.96, 7.69, 45.39], [1.96, 1.99, 45.38], [3.97, 4.8, 45.23], [3.97, 6.92, 44.63], [1.95, 8.22, 43.21], [3.97, 1.9, 42.54], [1.96, 4.68, 42.52], [3.97, 7.46, 42.49], [1.95, 1.14, 41.82], [3.97, 2.44, 40.38], [3.97, 4.56, 39.71], [1.96, 7.33, 39.69], [1.95, 1.68, 39.67], [1.95, 3.8, 38.99], [3.97, 5.1, 37.55], [3.97, 7.21, 36.88], [3.98, 1.55, 36.86], [1.95, 4.34, 36.84], [1.95, 6.45, 36.17], [3.97, 7.75, 34.73], [1.96, 1.43, 34.06], [3.98, 4.21, 34.04], [1.95, 6.99, 34.01], [1.95, 9.11, 33.34], [1.96, 1.89, 31.88], [1.96, 4.04, 31.27], [3.97, 6.89, 31.27], [3.98, 1.17, 31.18], [3.98, 3.25, 30.53], [1.97, 4.54, 29.2], [1.97, 6.66, 28.51], [3.97, 9.7, 28.47], [3.99, 3.83, 28.36], [3.98, 5.93, 27.94], [3.97, 11.43, 48.81], [3.97, 13.51, 48.06], [1.95, 16.18, 48.21], [1.95, 10.67, 48.14], [1.96, 12.72, 47.42], [3.97, 13.97, 45.94], [3.97, 16.12, 45.39], [3.98, 10.42, 45.38], [1.95, 13.24, 45.23], [1.95, 15.35, 44.63], [3.97, 16.66, 43.21], [1.96, 10.34, 42.54], [3.98, 13.11, 42.52], [1.95, 15.9, 42.49], [3.97, 9.58, 41.82], [1.95, 10.88, 40.38], [1.96, 12.99, 39.71], [3.98, 15.77, 39.69], [3.97, 10.12, 39.67], [3.97, 12.23, 38.99], [1.95, 13.53, 37.55], [1.96, 15.65, 36.88], [1.96, 9.99, 36.86], [3.97, 12.77, 36.84], [3.97, 14.89, 36.17], [1.95, 16.19, 34.73], [3.97, 9.87, 34.06], [1.96, 12.64, 34.04], [3.97, 15.43, 34.01], [3.97, 0.67, 33.34], [3.97, 10.44, 31.94], [3.97, 12.53, 31.29], [1.91, 15.33, 31.06], [1.95, 9.67, 31.19], [1.95, 11.84, 30.65], [3.96, 13.15, 29.03], [3.96, 15.14, 28.25], [1.99, 1.0, 28.08], [1.94, 12.28, 28.48], [1.94, 14.58, 27.38]], "largest_force_eV_per_A": 0.023}, "notes_on_the_results": {"warnings": ["BaTiO₃'s bare levels, and so the dipole, are those of its partly filled plane, and may be far from a real surface's. So may the line-up, where the crystals hardly bond.", "The joined cell has rearranged, moving an atom of O in BaTiO₃ by 2.7 Å, and another search could end elsewhere."]}, "run_times": ["structure search with the learned potential PET-MAD and D3 (185 atoms): 430 s on 16 vCPUs (AMD EPYC).", "r²SCAN+rVV10 potentials and edges of a bulk crystal in our DFT code, 2 runs (5 atoms): 7 to 16 s each on 16 vCPUs (AMD EPYC, Intel Xeon).", "HSE06 band edges of a bulk crystal in our DFT code (5 atoms): 14 s on 16 vCPUs (Intel Xeon).", "HSE06 band edges of a bulk crystal in our DFT code (5 atoms): 61 s on 16 vCPUs (AMD EPYC).", "r²SCAN+rVV10 relaxation of a slab in our DFT code, 3 runs (80 to 185 atoms): 68 to 1,022 s each on 16 vCPUs (AMD EPYC, Intel Xeon).", "r²SCAN+rVV10 single point of a slab in our DFT code, 3 runs (80 to 185 atoms): 54 to 428 s each on 16 vCPUs (AMD EPYC, Intel Xeon)."]}